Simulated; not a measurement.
{"formula": "La2Ga2Sn", "space_group": "Cmcm", "property": "magnetic ground state among collinear orders", "method": {"name": "r²SCAN", "program": "dft", "known_error": "On metals with no moment on V to Ni or in an f shell in our tests, it told rightly whether a magnet has a net moment or is an antiferromagnet in 4 of 7, gave moments to 7 of 18 that have no magnetic order, and made weak magnets' moments several times too large. Its competing phases and elements may have used any of our builds. Put on one zero, their energies agreed within 0.13 meV per atom in nine of ten, but about one magnetic run in fifty ended in another state."}, "notes": ["The moments are spins alone, and a site's is that within a sphere whose radius is about 0.4 of its atom's shortest bond.", "A label such as La2 counts that element's sites, in the structure's order.", "The values with spin–orbit coupling rest on a further run, with no atom moved and the spins started along c. All the others leave it out.", "r²SCAN can give a metal moments that are too large, or that the real one lacks, and can choose the wrong order."], "caution": "Some of these results are doubtful; see the notes after them.", "structure": {"cell": {"a": 4.442, "b": 27.102, "c": 4.506}, "sites": [["La", "4c", 0, 0.0683, 0.25], ["La", "4c", 0, 0.7024, 0.25], ["Ga", "4c", 0, 0.388, 0.25], ["Ga", "4c", 0, 0.4783, 0.25], ["Sn", "4c", 0, 0.8296, 0.25]], "relaxed_in": "r²SCAN", "starting_structure": "a guess, made by putting other elements into a structure that a learned potential had relaxed, and scaling its cell"}, "values": {"magnetic_order": "antiferromagnetic", "kind_of_order_is_decided_in_this_method": false, "net_moment_μB_per_formula_unit": 0.0, "site_moments_μB": {"La2": [0.18, -0.18]}, "with_spin_orbit": {"sizes_of_spin_moments_μB": {"La": {"from": 0.01, "to": 0.17}}}, "without_it_on_the_same_k_points": {"sizes_of_spin_moments_μB": {"La": {"from": 0.01, "to": 0.17}}}, "list_of_orders": [{"order": "the ground state's order (spins opposed in all of the La2–La2 pairs at 11.20 Å)", "energy_meV_per_magnetic_atom": -3.5}, {"order": "parallel spins", "energy_meV_per_magnetic_atom": 0}, {"order": "spins opposed in all of the La2–La2 pairs at 11.20 Å (0.2 μB on only half of the La)", "energy_meV_per_magnetic_atom": 7.4}, {"order": "no moments", "energy_meV_per_magnetic_atom": 56}]}, "ground_state": {"method": "r²SCAN", "program": "dft", "energy_above_hull_meV_per_atom": 20}, "notes_on_the_results": {"notes": ["By their coarse meshes of k-points, the list's energies can be several meV off.", "The magnetic order is undecided, since the lowest states are too close to rank with confidence. One of them has a net moment of 0.5 μB per formula unit, and the values are for another. Spins are parallel out to 10.05 Å, and opposed in all of the La2–La2 pairs at 11.20 Å and in none at 11.62 Å. The spins form (010) layers 2.6 to 11.0 Å apart, two up and two down.", "This is the lowest state found from ten collinear starts. The list's distances and energies, per magnetic atom, are from rougher runs with fewer k-points, on the structure relaxed from parallel spins. With the full k-points, and relaxed only where that promised a gain, this state lies 2.3 meV per magnetic atom below parallel spins. Relaxing this order promised next to no gain, so its structure is the one to which the parallel start relaxed. The atoms that count as magnetic here are half of the La."]}}